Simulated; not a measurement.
{"material": "Pnma FeB(110) on Fdd2 Sr₃As₄(110)", "family": "metals on semiconductors and insulators", "design": {"substrate": "Sr3As4", "film": "FeB", "fit": 1}, "method": "One abrupt interface between two stoichiometric slabs in vacuum, at 0 K, with the film strained to the substrate. Indices are on the axes of each space group's standard setting. Each crystal was relaxed beforehand in r²SCAN+rVV10 in VASP. The learned potential PET-MAD ranked its faces and endings, and with D3 chose the arrangement, and but for magnetic metals and some other magnets set the film's thinning and inner displacements and each slab's far face, which DFT holds as they are. r²SCAN+rVV10 in our DFT code (PAW, 480 eV, dipole correction) relaxed up to 6 Å on each side of the interface, and the same atoms of each slab alone, for up to three pairs of endings. The values are those of the pair with the highest work of separation less the cost of its two cuts, which is the potential's less what the bare slabs gain in DFT. Band edges are those of the unstrained bulk crystals in HSE06, plus any spin–orbit shift from r²SCAN in VASP, lined up by the atoms' potentials in each slab's middle, and followed to the interface along any field there.", "check_against_measurements": {"summary": "The barriers were compared with published measurements on 249 pairs, whatever face was measured and with a pair's two barriers related by its measured gap, and were 0.45 eV off for electrons and 0.53 for holes (root mean square), with the largest misses on wide gaps. Their differences between two substrates under one metal beat predicting none, though for electrons only narrowly without the gaps of over 5 eV, but those between two metals on one substrate didn't: they were 0.44 eV off against 0.38, though 70% of those measured at 0.2 eV or more had the right sign. The works were compared with those of 62 pairs, mostly from liquid drops on ceramics or glass and then raised by 28% (the median by which the solid metals' calculated surface energies exceed their liquids' measured surface tensions), and were 0.76 J/m² too high on average, most of all on nitrides, SiC and diamond, and their differences were worse than predicting none (1.04 against 0.54 J/m²). The dipole is unchecked. Where two metals' barriers were calculated to differ by 0.65 eV or more, the measured difference was typically a third of that, so a ranking of metals is the calculation's, and may not hold in real contacts. The 25 electron barriers that were calculated at 0.6 eV or less, with 1.5 eV or more for holes, were 0.5 eV too low on average. About a fifth of the library was added after this comparison: most of its magnets, ordered alloys and semimetals, every crystal of over 24 atoms, and those with Pr, Nd or a noble gas. Eleven electron barriers with those metals, seven of them Cr's, were then 0.77 eV off, or 0.43 without Cr on BN, which was 2.2 eV too low. Three more were stopped unfinished.", "properties": {"electron barrier": {"bar": "missed, with an error in a change of substrate of 0.63 eV, against a bar of 0.40 and 1.31 for predicting no change", "least_change_taken_as_resolved": "0.65 eV"}, "hole barrier": {"bar": "missed, with an error in a change of substrate of 0.80 eV, against a bar of 0.40 and 1.71 for predicting no change", "least_change_taken_as_resolved": "0.8 eV"}}, "failed": {"a barrier's change between two metals on one substrate": "an error of 0.44 eV, against a bar of 0.40 and 0.38 for predicting no change", "work of separation": "an error in a change of 1.04 J/m², against a bar of 0.45 and 0.54 for predicting no change"}}, "known_limit": "Against measurements of liquid metals on crystals with a gap, this method's works of separation did worse than predicting no change. They are those of ideal, clean faces, and can be many times the measured ones, above all on diamond, SiC and nitrides. Our DFT code often warns that a k-mesh, which is shifted off Γ, lacks the crystal's symmetry. For 107 bulk crystals with that warning, the HSE06 gaps were within 0.1 eV of VASP's. Its effect on the slabs is untested.", "warnings": ["r²SCAN often makes a magnetic metal's moments too large, as it may FeB's.", "Nothing tests how far the two crystals would react in time, or whether this interface could be grown. Other faces, endings or oxygen contents can give very different values."], "caution": "Some of these results are doubtful; see the notes after them.", "substrate": {"formula": "Sr3As4", "space_group": "Fdd2", "lattice_lengths_A": [14.872, 17.891, 5.984], "face": "(110)", "cells_in_the_ending": 1, "outer_planes_before_relaxing": "As, Sr₂ at 0.9 Å, As₃ at 1.8 Å, Sr₂ at 2.8 Å (the cut goes through a plane of As₂, and leaves it partly filled, with As)", "on_the_relaxed_bare_face": "each element's outermost atom lies at a depth of 0.0 Å for Sr and 0.5 Å for As", "hse06_gap_eV": 1.13, "r2scan_rvv10_gap_without_spin_orbit_coupling_eV": 0.83, "spin_orbit_coupling_included": true, "bare_ionisation_energy_eV": 3.28, "bare_electron_affinity_eV": 2.15}, "film": {"formula": "FeB", "space_group": "Pnma", "lattice_lengths_A": [5.477, 2.916, 4.067], "face": "(110)", "cells_in_the_ending": 1, "outer_planes_before_relaxing": "B, Fe at 0.4 Å, Fe at 0.7 Å, B₂ at 1.2 Å (the cut goes through a plane of B₂, and leaves it partly filled, with B)", "on_the_relaxed_bare_face": "each element's outermost atom lies at a depth of 0.0 Å for B and 0.4 Å for Fe", "note": "The lattice lengths are the unstrained crystal's, and the bare levels the strained film's.", "bare_work_function_eV": 5.1}, "fit": "3 cells of FeB(110) on 1 of Sr₃As₄(110), with [1-10] along [001], in 69.6 Å² and 164 atoms; the film is strained by −3.6% and −4.7% in the plane and +4.5% along its normal", "values": {"electron_barrier_eV": 0.42, "hole_barrier_eV": 0.71, "work_of_separation_J_per_m2": 1.96, "shortest_distance_across_A": 2.05, "interface_dipole_eV": 2.54}, "standard_errors": {"work_of_separation_J_per_m2": 0.15, "electron_barrier_eV": 0.1, "hole_barrier_eV": 0.1, "interface_dipole_eV": 0.25, "shortest_distance_across_A": 0.02}, "definitions": {"electron_barrier_eV": "The substrate's conduction edge less the Fermi level.", "hole_barrier_eV": "The Fermi level less the substrate's valence edge.", "work_of_separation_J_per_m2": "The energy to part the interface into two relaxed slabs, with the film still strained.", "shortest_distance_across_A": "The shortest distance between an atom of the substrate and one of the film.", "interface_dipole_eV": "How far joining raises the film's levels against the substrate's, from where a common vacuum level puts them.", "standard_errors": "Rough allowances for tied endings, a field in a slab, charge in r²SCAN's bands or a semimetal's gap on the k-mesh. They aren't statistical, and leave out the method's own error."}, "search": ["the learned potential PET-MAD, with D3's dispersion, relaxed 64 placings of 2 pairs of endings, and has a work of separation of 2.69 J/m² for this one", "Sr₃As₄ ends, before relaxing and in one cell of its face, in As, Sr₂ at 0.9 Å, As₃ at 1.8 Å, Sr₂ at 2.8 Å (the cut goes through a plane of As₂, and leaves it partly filled, with As)", "FeB ends, before relaxing and in one cell of its face, in B, Fe at 0.4 Å, Fe at 0.7 Å, B₂ at 1.2 Å (the cut goes through a plane of B₂, and leaves it partly filled, with B)", "the potential has no spin, and was given Cr in place of Fe", "in the search, magnetic FeB kept its bulk's structure throughout"], "other_endings": ["in the same DFT with FeB ending in Fe, B₂ at 0.5 Å, Fe at 0.9 Å, Fe at 1.3 Å, which ranks 0.04 J/m² behind: electron barrier 0.63 eV, hole barrier 0.50 eV, dipole +2.04 eV and work of separation 1.65 J/m², with a bare work function of 4.82 eV for FeB and B–As nearest across (its joined cell's furthest atom, of As, moved 2.95 Å; less sure, for a rearranged joined cell, a rearranged bare slab and the start of a reaction or of mixing)", "another pair of endings ties with the first, in this ranking or in the potential's alone, so its values could have come first"], "bonding": "shortest distance across 2.05 Å (B–As, the film's atom first); contacts within 1.17 times their covalent radii and 0.7 Å of both atoms' shortest: B–As 7.2 per nm² at 2.05–2.17 Å, Fe–As 12.9 per nm² at 2.41–2.76 Å, B–Sr 2.9 per nm² at 2.83–2.86 Å, Fe–Sr 5.7 per nm² at 2.93–3.31 Å", "magnetism": ["bulk FeB is ferromagnetic, with 2.2 µB on Fe and 2.0 µB for each formula unit, which came lowest from 10 collinear starts in VASP's r²SCAN before it was relaxed, by 5 meV for each magnetic atom; longer and non-collinear orders weren't tried, and the real crystal's may differ", "in our DFT code's spheres, which differ from VASP's, its magnetic atoms nearest the interface have 0.8 to 1.9 µB on Fe, against 2.1 to 2.2 µB on Fe at the bare face; inside the slab they have 1.7 to 1.8 µB on Fe", "with spins started as in the bulk, the joined cell has 93.3 µB, and its parts 97.1"], "moments_of_the_structures_atoms_bohr_magnetons": [0.0, -0.0, 0.0, -0.0, 0.0, 0.0, 0.0, 0.0, -0.0, 0.0, 0.0, 0.0, 0.0, 0.0, 0.0, 0.0, 0.0, -0.0, 0.0, 0.0, 0.0, 0.0, -0.0, 0.0, 0.0, 0.0, 0.0, 0.0, 0.0, 0.0, 0.0, -0.0, 0.0, 0.0, 0.0, 0.0, 0.0, 0.0, 0.0, 0.0, -0.0, 0.0, 0.02, 0.0, 0.0, 0.0, -0.01, 0.03, 0.0, -0.0, 0.01, 0.0, 0.0, -0.01, 0.0, 0.03, -0.15, 2.37, 2.39, -0.07, -0.11, 1.75, 1.86, -0.07, -0.07, 1.71, 1.77, -0.07, -0.06, 1.83, 1.75, -0.06, -0.06, 1.76, 1.8, -0.06, -0.07, 1.67, 1.71, -0.06, -0.06, 1.67, 1.76, -0.07, -0.08, 1.61, 1.91, -0.08, -0.06, 1.67, 1.74, -0.08, -0.15, 2.37, 2.4, -0.07, -0.11, 1.75, 1.85, -0.07, -0.07, 1.71, 1.76, -0.07, -0.06, 1.82, 1.76, -0.06, -0.06, 1.81, 1.8, -0.06, -0.06, 1.78, 1.55, -0.07, -0.06, 1.68, 1.77, -0.07, -0.06, 1.75, 1.52, -0.07, -0.06, 1.53, 1.88, -0.07, -0.15, 2.37, 2.4, -0.07, -0.11, 1.74, 1.86, -0.07, -0.07, 1.7, 1.76, -0.07, -0.06, 1.79, 1.74, -0.06, -0.06, 1.8, 1.73, -0.06, -0.06, 1.74, 1.79, -0.06, -0.05, 1.51, 1.76, -0.07, -0.06, 2.0, 1.6, -0.09, -0.06, 1.64, 0.84, -0.05], "structure": {"cell_A": [[5.984, 0.0, 0.0], [0.0, 11.632, 0.0], [0.0, 0.0, 48.0]], "symbols": "As Sr Sr As As As Sr Sr As As As Sr Sr As As Sr Sr As As As Sr Sr As As As Sr Sr As As Sr Sr As As As Sr Sr As As As Sr Sr As As Sr Sr As As As Sr Sr As As As Sr Sr As B Fe Fe B B Fe Fe B B Fe Fe B B Fe Fe B B Fe Fe B B Fe Fe B B Fe Fe B B Fe Fe B B Fe Fe B B Fe Fe B B Fe Fe B B Fe Fe B B Fe Fe B B Fe Fe B B Fe Fe B B Fe Fe B B Fe Fe B B Fe Fe B B Fe Fe B B Fe Fe B B Fe Fe B B Fe Fe B B Fe Fe B B Fe Fe B B Fe Fe B B Fe Fe B B Fe Fe B", "substrate_atoms": 56, "positions_from_the_learned_potential_A": [[0.09, 8.87, 6.58], [1.34, 6.18, 7.43], [5.9, 0.09, 7.56], [5.95, 3.26, 8.14], [4.44, 5.22, 8.27], [1.7, 9.26, 8.37], [2.99, 2.77, 9.45], [4.56, 8.39, 9.28], [1.56, 7.59, 10.29], [4.31, 0.03, 10.13], [0.03, 1.85, 10.28], [5.82, 4.96, 11.18], [1.34, 10.7, 11.25], [5.87, 7.98, 12.09], [2.88, 4.15, 12.23], [4.34, 1.41, 13.08], [2.84, 7.19, 13.13], [3.01, 10.29, 14.01], [1.39, 0.53, 14.05], [4.5, 4.54, 14.06], [0.01, 9.51, 15.02], [1.5, 3.69, 15.02], [4.5, 2.84, 15.97], [1.39, 6.85, 15.98], [3.01, 8.72, 16.03], [2.84, 0.19, 16.9], [4.34, 5.97, 16.95], [2.88, 3.23, 17.81], [5.87, 11.03, 17.95], [1.35, 8.29, 18.8], [5.83, 2.43, 18.85], [0.01, 5.54, 19.72], [4.38, 7.41, 19.77], [1.51, 11.42, 19.78], [3.0, 4.75, 20.73], [4.5, 10.57, 20.73], [1.51, 9.72, 21.69], [4.38, 2.1, 21.7], [0.01, 3.97, 21.74], [5.83, 7.07, 22.62], [1.35, 1.22, 22.67], [5.87, 10.11, 23.52], [2.75, 6.2, 23.62], [4.41, 3.55, 24.48], [2.89, 9.29, 24.41], [3.1, 0.75, 25.31], [1.5, 2.63, 25.48], [4.36, 6.56, 25.4], [0.27, 11.6, 26.52], [1.44, 5.76, 26.6], [5.98, 3.1, 27.72], [1.52, 8.82, 27.94], [4.55, 11.39, 29.01], [3.09, 2.39, 27.99], [4.47, 8.18, 27.87], [4.1, 5.39, 28.75], [1.09, 6.72, 41.42], [1.76, 4.77, 41.03], [5.42, 5.69, 40.65], [0.1, 3.73, 40.27], [3.42, 5.67, 40.07], [4.09, 3.75, 39.69], [1.76, 6.71, 39.31], [2.43, 4.78, 38.92], [5.76, 6.72, 38.73], [0.44, 4.77, 38.34], [4.09, 5.69, 37.96], [4.76, 3.73, 37.58], [2.1, 5.67, 37.38], [2.77, 3.75, 37.0], [0.44, 6.71, 36.62], [1.11, 4.78, 36.23], [4.43, 6.72, 36.04], [5.1, 4.77, 35.65], [2.77, 5.69, 35.27], [3.44, 3.73, 34.88], [0.78, 5.67, 34.69], [1.45, 3.75, 34.31], [5.1, 6.71, 33.93], [5.77, 4.78, 33.54], [3.11, 6.72, 33.35], [3.78, 4.77, 32.96], [1.45, 5.69, 32.58], [2.12, 3.73, 32.19], [5.44, 5.67, 32.0], [0.13, 3.75, 31.62], [3.78, 6.71, 31.23], [4.45, 4.78, 30.85], [1.79, 6.72, 30.66], [2.46, 4.77, 30.27], [0.13, 5.69, 29.89], [0.8, 3.73, 29.5], [1.09, 2.85, 41.42], [1.76, 0.89, 41.03], [5.42, 1.81, 40.65], [0.1, 11.49, 40.27], [3.42, 1.8, 40.07], [4.09, 11.51, 39.69], [1.76, 2.83, 39.31], [2.43, 0.91, 38.92], [5.76, 2.85, 38.73], [0.44, 0.89, 38.34], [4.09, 1.81, 37.96], [4.76, 11.49, 37.58], [2.1, 1.8, 37.38], [2.77, 11.51, 37.0], [0.44, 2.83, 36.62], [1.11, 0.91, 36.23], [4.43, 2.85, 36.04], [5.1, 0.89, 35.65], [2.77, 1.81, 35.27], [3.44, 11.49, 34.88], [0.78, 1.8, 34.69], [1.45, 11.51, 34.31], [5.1, 2.83, 33.93], [5.77, 0.91, 33.54], [3.11, 2.85, 33.35], [3.78, 0.89, 32.96], [1.45, 1.81, 32.58], [2.12, 11.49, 32.19], [5.44, 1.8, 32.0], [0.13, 11.51, 31.62], [3.78, 2.83, 31.23], [4.45, 0.91, 30.85], [1.79, 2.85, 30.66], [2.46, 0.89, 30.27], [0.13, 1.81, 29.89], [0.8, 11.49, 29.5], [1.09, 10.6, 41.42], [1.76, 8.64, 41.03], [5.42, 9.57, 40.65], [0.1, 7.61, 40.27], [3.42, 9.55, 40.07], [4.09, 7.63, 39.69], [1.76, 10.58, 39.31], [2.43, 8.66, 38.92], [5.76, 10.6, 38.73], [0.44, 8.64, 38.34], [4.09, 9.57, 37.96], [4.76, 7.61, 37.58], [2.1, 9.55, 37.38], [2.77, 7.63, 37.0], [0.44, 10.58, 36.62], [1.11, 8.66, 36.23], [4.43, 10.6, 36.04], [5.1, 8.64, 35.65], [2.77, 9.57, 35.27], [3.44, 7.61, 34.88], [0.78, 9.55, 34.69], [1.45, 7.63, 34.31], [5.1, 10.58, 33.93], [5.77, 8.66, 33.54], [3.11, 10.6, 33.35], [3.78, 8.64, 32.96], [1.45, 9.57, 32.58], [2.12, 7.61, 32.19], [5.44, 9.55, 32.0], [0.13, 7.63, 31.62], [3.78, 10.58, 31.23], [4.45, 8.66, 30.85], [1.79, 10.6, 30.66], [2.46, 8.64, 30.27], [0.13, 9.57, 29.89], [0.8, 7.61, 29.5]], "relaxed_positions_A": [[0.09, 8.87, 6.58], [1.34, 6.18, 7.43], [5.9, 0.09, 7.56], [5.95, 3.26, 8.14], [4.44, 5.22, 8.27], [1.7, 9.26, 8.37], [2.99, 2.77, 9.45], [4.56, 8.39, 9.28], [1.56, 7.59, 10.29], [4.31, 0.03, 10.13], [0.03, 1.85, 10.28], [5.82, 4.96, 11.18], [1.34, 10.7, 11.25], [5.87, 7.98, 12.09], [2.88, 4.15, 12.23], [4.34, 1.41, 13.08], [2.84, 7.19, 13.13], [3.01, 10.29, 14.01], [1.39, 0.53, 14.05], [4.5, 4.54, 14.06], [0.01, 9.51, 15.02], [1.5, 3.69, 15.02], [4.5, 2.84, 15.97], [1.39, 6.85, 15.98], [3.01, 8.72, 16.03], [2.84, 0.19, 16.9], [4.34, 5.97, 16.95], [2.88, 3.23, 17.81], [5.87, 11.03, 17.95], [1.35, 8.29, 18.8], [5.83, 2.43, 18.85], [0.01, 5.54, 19.72], [4.38, 7.41, 19.77], [1.51, 11.42, 19.78], [3.0, 4.75, 20.73], [4.5, 10.57, 20.73], [1.51, 9.72, 21.69], [4.38, 2.1, 21.7], [0.01, 3.97, 21.74], [5.83, 7.07, 22.62], [1.35, 1.22, 22.67], [5.87, 10.11, 23.52], [2.76, 6.21, 23.65], [4.44, 3.58, 24.53], [2.89, 9.29, 24.44], [3.15, 0.74, 25.34], [1.55, 2.66, 25.55], [4.36, 6.62, 25.44], [0.23, 11.63, 26.42], [1.45, 5.84, 26.75], [6.01, 3.17, 27.66], [1.43, 8.91, 28.0], [4.73, 11.35, 29.06], [3.14, 2.31, 28.12], [4.4, 8.22, 28.0], [4.06, 5.36, 28.77], [1.13, 6.71, 41.31], [1.8, 4.75, 40.92], [5.45, 5.67, 40.54], [0.14, 3.72, 40.16], [3.46, 5.66, 39.96], [4.13, 3.73, 39.58], [1.8, 6.69, 39.2], [2.47, 4.77, 38.81], [5.79, 6.71, 38.62], [0.48, 4.75, 38.23], [4.13, 5.67, 37.85], [4.8, 3.72, 37.46], [2.14, 5.66, 37.27], [2.81, 3.73, 36.89], [0.48, 6.69, 36.51], [1.15, 4.77, 36.12], [4.47, 6.71, 35.93], [5.14, 4.75, 35.54], [2.81, 5.67, 35.16], [3.48, 3.72, 34.77], [0.8, 5.69, 34.61], [1.47, 3.76, 34.24], [5.13, 6.68, 33.83], [5.77, 4.73, 33.47], [3.12, 6.67, 33.27], [3.76, 4.74, 32.91], [1.42, 5.7, 32.53], [2.08, 3.73, 32.18], [5.39, 5.64, 31.95], [0.1, 3.72, 31.59], [3.78, 6.67, 31.18], [4.42, 4.65, 30.76], [1.8, 6.69, 30.55], [2.4, 4.73, 30.41], [0.11, 5.71, 30.02], [0.81, 3.81, 29.5], [1.13, 2.83, 41.31], [1.8, 0.87, 40.92], [5.45, 1.79, 40.54], [0.14, 11.47, 40.16], [3.46, 1.78, 39.96], [4.13, 11.49, 39.58], [1.8, 2.81, 39.2], [2.47, 0.89, 38.81], [5.79, 2.83, 38.62], [0.48, 0.87, 38.23], [4.13, 1.79, 37.85], [4.8, 11.47, 37.46], [2.14, 1.78, 37.27], [2.81, 11.49, 36.89], [0.48, 2.81, 36.51], [1.15, 0.89, 36.12], [4.47, 2.83, 35.93], [5.14, 0.87, 35.54], [2.81, 1.79, 35.16], [3.48, 11.47, 34.77], [0.8, 1.83, 34.64], [1.47, 11.51, 34.23], [5.12, 2.81, 33.86], [5.77, 0.89, 33.5], [3.12, 2.8, 33.31], [3.79, 0.85, 32.95], [1.44, 1.82, 32.6], [2.13, 11.47, 32.22], [5.44, 1.82, 31.92], [0.11, 11.51, 31.72], [3.73, 2.78, 31.35], [4.4, 0.93, 30.81], [1.77, 2.8, 30.59], [2.36, 0.87, 30.55], [0.11, 1.8, 29.81], [0.82, 11.55, 29.64], [1.13, 10.58, 41.31], [1.8, 8.63, 40.92], [5.45, 9.55, 40.54], [0.14, 7.59, 40.16], [3.46, 9.53, 39.96], [4.13, 7.61, 39.58], [1.8, 10.57, 39.2], [2.47, 8.64, 38.81], [5.79, 10.58, 38.62], [0.48, 8.63, 38.23], [4.13, 9.55, 37.85], [4.8, 7.59, 37.46], [2.14, 9.53, 37.27], [2.81, 7.61, 36.89], [0.48, 10.57, 36.51], [1.15, 8.64, 36.12], [4.47, 10.58, 35.93], [5.14, 8.63, 35.54], [2.81, 9.55, 35.16], [3.48, 7.59, 34.77], [0.81, 9.56, 34.63], [1.47, 7.62, 34.23], [5.13, 10.56, 33.88], [5.77, 8.63, 33.49], [3.14, 10.52, 33.3], [3.78, 8.6, 32.89], [1.43, 9.56, 32.56], [2.11, 7.6, 32.15], [5.42, 9.56, 31.97], [0.09, 7.62, 31.62], [3.8, 10.57, 31.22], [4.41, 8.63, 30.8], [1.81, 10.57, 30.62], [2.4, 8.64, 30.44], [0.15, 9.65, 30.03], [0.83, 7.62, 29.48]], "largest_force_eV_per_A": 0.062}, "notes_on_the_results": {"warnings": ["Sr₃As₄'s bare levels, and so the dipole, are those of its partly filled plane, and may be far from a real surface's. So may the line-up, where the crystals hardly bond.", "Of FeB's 54 moments, 1 collapsed in the joined cell. No other order was tried, and the values belong to those states.", "The joined cell has rearranged, moving an atom of As in Sr₃As₄ by 2.4 Å, and another search could end elsewhere.", "The crystals have begun to react or mix, and the values include that. These atoms have lost at least half of their shortest bonds to their own crystal, and are bonded to the other: 2 As of Sr₃As₄ (from As to B).", "Alone, the slab of Sr₃As₄ has rearranged, moving an atom of As by 2.6 Å, much as in the joined cell. Its bare levels are that slab's, and the work is measured against it."]}, "run_times": ["structure search with the learned potential PET-MAD and D3 (164 atoms): 594 s on 16 vCPUs (AMD EPYC).", "r²SCAN+rVV10 potentials and edges of a bulk crystal in our DFT code (14 atoms): 22 s on 16 vCPUs (AMD EPYC).", "HSE06 band edges of a bulk crystal in our DFT code (14 atoms): 25 s on 16 vCPUs (AMD EPYC).", "r²SCAN+rVV10 relaxation of a slab in our DFT code, 6 runs (56 to 164 atoms): 122 to 4,079 s each on 16 vCPUs (Intel Xeon).", "r²SCAN+rVV10 single point of a slab in our DFT code, 2 runs (164 atoms): 656 to 1,341 s each on 60 vCPUs (Intel Xeon).", "r²SCAN+rVV10 single point of a slab in our DFT code, 3 runs (56 to 108 atoms): 72 to 160 s each on 16 vCPUs (Intel Xeon)."]}